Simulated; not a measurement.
{"material": "I4₁/amd ZrSiO₄(100) on Cccm SrGa₂Te₄(010)", "family": "junctions of semiconductors and insulators", "design": {"substrate": "SrGa2Te4", "film": "ZrSiO4", "fit": 1}, "method": "One abrupt interface between two stoichiometric slabs in vacuum, at 0 K, with the film strained to the substrate. Indices are on the axes of each space group's standard setting. Each crystal was relaxed beforehand in r²SCAN+rVV10 in VASP. The learned potential PET-MAD ranked its faces and endings, and with D3 chose the arrangement, and but for magnetic metals and some other magnets set the film's thinning and inner displacements and each slab's far face, which DFT holds as they are. r²SCAN+rVV10 in our DFT code (PAW, 480 eV, dipole correction) relaxed up to 6 Å on each side of the interface, and the same atoms of each slab alone, for up to three pairs of endings. The values are those of the pair with the highest work of separation less the cost of its two cuts, which is the potential's less what the bare slabs gain in DFT. Band edges are those of the unstrained bulk crystals in HSE06, plus any spin–orbit shift from r²SCAN in VASP, lined up by the atoms' potentials in each slab's middle, and followed to the interface along any field there.", "check_against_measurements": {"summary": "The valence offsets were compared with published measurements on 103 pairs, whatever face was measured, and the conduction offsets on 40, many of them derived from measured gaps. They were 0.91 and 0.93 eV off (root mean square). Half of the valence offsets were within 0.38 eV, but 19 missed by over 1 eV, and the worst by 3.9 eV. Sorted afterwards, those with a face that is said to be made neutral by a partly filled plane, or with a warning of a field, did no better than predicting no change, and those with a gap of over 6 eV were about 1.2 eV off. The work and the dipole are unchecked. About a fifth of the library was added after this comparison: most of its magnets, ordered alloys and semimetals, every crystal of over 24 atoms, and those with Pr, Nd or a noble gas.", "properties": {"valence offset": {"bar": "missed, with a mean error in a change of 0.92 eV, against a bar of 0.35 and 1.76 for predicting no change", "least_change_taken_as_resolved": "0.95 eV"}, "conduction offset": {"bar": "missed, with a mean error in a change of 0.70 eV, against a bar of 0.35 and 1.42 for predicting no change", "least_change_taken_as_resolved": "0.95 eV"}}}, "known_limit": "Our DFT code often warns that a k-mesh, which is shifted off Γ, lacks the crystal's symmetry. For 107 bulk crystals with that warning, the HSE06 gaps were within 0.1 eV of VASP's. Its effect on the slabs is untested.", "warnings": ["Nothing tests how far the two crystals would react in time, or whether this interface could be grown. Other faces, endings or oxygen contents can give very different values."], "caution": "Some of these results are doubtful; see the notes after them.", "substrate": {"formula": "SrGa2Te4", "space_group": "Cccm", "lattice_lengths_A": [6.724, 11.68, 11.715], "face": "(010)", "cells_in_the_ending": 1, "outer_planes_before_relaxing": "Sr, Te₂ at 0.9 Å, Ga₄Te₄ at 2.9 Å (the cut goes through a plane of Sr₂, and leaves it partly filled, with Sr)", "on_the_relaxed_bare_face": "each element's outermost atom lies at a depth of 0.0 Å for Sr, 0.2 Å for Te and 2.1 Å for Ga", "hse06_gap_eV": 0.85, "r2scan_rvv10_gap_without_spin_orbit_coupling_eV": 0.66, "spin_orbit_coupling_included": true, "bare_ionisation_energy_eV": 4.14, "bare_electron_affinity_eV": 3.3}, "film": {"formula": "ZrSiO4", "space_group": "I4_1/amd", "lattice_lengths_A": [6.605, 6.605, 5.99], "face": "(100)", "cells_in_the_ending": 1, "outer_planes_before_relaxing": "O₂, Zr₂Si₂O₄ at 1.2 Å, O₂ at 2.4 Å", "on_the_relaxed_bare_face": "each element's outermost atom lies at a depth of 0.0 Å for O, 1.1 Å for Si and 1.2 Å for Zr", "note": "The lattice lengths are the unstrained crystal's, and the bare levels the strained film's.", "hse06_gap_eV": 6.49, "r2scan_rvv10_gap_without_spin_orbit_coupling_eV": 5.27, "spin_orbit_coupling_included": true, "bare_ionisation_energy_eV": 9.04, "bare_electron_affinity_eV": 2.55}, "fit": "2 cells of ZrSiO₄(100) on 1 of SrGa₂Te₄(010), with [010] along [100], in 78.8 Å² and 200 atoms; the film is strained by +1.8% and −2.2% in the plane and +0.7% along its normal", "values": {"valence_offset_eV": -4.1, "conduction_offset_eV": 1.54, "work_of_separation_J_per_m2": 0.62, "shortest_distance_across_A": 2.42, "interface_dipole_eV": 0.8, "alignment": "straddling (type I), with the lower conduction edge in SrGa₂Te₄ and the higher valence edge in SrGa₂Te₄"}, "standard_errors": {}, "definitions": {"valence_offset_eV": "The film's valence edge less the substrate's.", "conduction_offset_eV": "The film's conduction edge less the substrate's.", "work_of_separation_J_per_m2": "The energy to part the interface into two relaxed slabs, with the film still strained.", "shortest_distance_across_A": "The shortest distance between an atom of the substrate and one of the film.", "interface_dipole_eV": "How far joining raises the film's levels against the substrate's, from where a common vacuum level puts them."}, "search": ["the learned potential PET-MAD, with D3's dispersion, relaxed 32 placings, and has a work of separation of 0.73 J/m² for this one", "SrGa₂Te₄ ends, before relaxing and in one cell of its face, in Sr, Te₂ at 0.9 Å, Ga₄Te₄ at 2.9 Å (the cut goes through a plane of Sr₂, and leaves it partly filled, with Sr)", "ZrSiO₄ ends, before relaxing and in one cell of its face, in O₂, Zr₂Si₂O₄ at 1.2 Å, O₂ at 2.4 Å"], "other_endings": [], "bonding": "shortest distance across 2.42 Å (O–Sr, the film's atom first); contacts within 1.17 times their covalent radii and 0.7 Å of both atoms' shortest: O–Sr 2.5 per nm² at 2.42 Å, Zr–Te 2.5 per nm² at 3.33 Å", "structure": {"cell_A": [[6.724, 0.0, 0.0], [0.0, 11.715, 0.0], [0.0, 0.0, 56.0]], "symbols": "Sr Te Te Ga Ga Te Te Te Te Ga Ga Te Te Sr Sr Te Te Ga Ga Te Te Te Te Ga Ga Te Te Sr Sr Te Te Ga Ga Te Te Te Te Ga Ga Te Te Sr Sr Te Te Ga Ga Te Te Te Te Ga Ga Te Te Sr O O Zr Zr Si Si O O O O O O O O Zr Zr Si Si O O O O O O O O Zr Zr Si Si O O O O O O O O Zr Zr Si Si O O O O O O O O Zr Zr Si Si O O O O O O O O Zr Zr Si Si O O O O O O O O Zr Zr Si Si O O O O O O O O Zr Zr Si Si O O O O O O O O Zr Zr Si Si O O O O O O O O Zr Zr Si Si O O O O O O O O Zr Zr Si Si O O O O O O O O Zr Zr Si Si O O O O O O", "substrate_atoms": 56, "positions_from_the_learned_potential_A": [[0.0, 8.78, 6.63], [5.24, 11.71, 6.77], [1.48, 5.85, 6.77], [3.49, 0.09, 8.74], [3.24, 5.76, 8.74], [1.81, 9.76, 8.96], [1.79, 2.08, 8.76], [4.92, 7.8, 8.96], [4.94, 3.77, 8.75], [0.09, 0.12, 8.93], [6.63, 5.73, 8.93], [5.05, 0.01, 10.87], [1.67, 5.84, 10.87], [3.36, 8.79, 11.75], [3.36, 2.93, 11.75], [1.76, 0.0, 12.64], [4.97, 5.86, 12.64], [6.72, 0.0, 14.58], [0.01, 5.86, 14.58], [5.04, 9.67, 14.67], [5.04, 2.04, 14.67], [1.68, 7.9, 14.67], [1.68, 3.82, 14.67], [3.37, 0.0, 14.76], [3.35, 5.86, 14.76], [1.61, 0.0, 16.7], [5.12, 5.86, 16.7], [0.0, 8.79, 17.59], [0.0, 2.93, 17.59], [5.12, 0.0, 18.48], [1.61, 5.86, 18.48], [3.35, 0.0, 20.42], [3.37, 5.86, 20.42], [1.68, 9.67, 20.51], [1.68, 2.04, 20.51], [5.04, 7.9, 20.51], [5.04, 3.82, 20.51], [0.01, 0.0, 20.6], [6.72, 5.86, 20.6], [4.97, 0.0, 22.54], [1.76, 5.86, 22.54], [3.36, 8.79, 23.43], [3.36, 2.93, 23.43], [1.68, 11.7, 24.3], [5.04, 5.86, 24.3], [6.6, 11.6, 26.21], [0.12, 5.96, 26.21], [4.95, 9.62, 26.36], [4.93, 1.94, 26.21], [1.78, 7.94, 26.36], [1.79, 3.9, 26.22], [3.27, 11.61, 26.44], [3.45, 5.95, 26.44], [1.47, 11.52, 28.34], [5.25, 6.04, 28.34], [6.71, 2.92, 28.71], [5.03, 5.33, 49.37], [1.67, 6.34, 49.37], [1.66, 2.12, 48.14], [5.03, 3.69, 48.14], [5.03, 0.68, 48.3], [1.67, 5.14, 48.3], [3.82, 1.79, 48.31], [2.87, 4.02, 48.31], [6.23, 1.79, 48.31], [0.46, 4.02, 48.31], [1.66, 6.1, 46.95], [5.03, 5.57, 46.95], [1.66, 2.57, 46.09], [5.03, 3.25, 46.08], [5.03, 5.12, 44.87], [1.67, 0.7, 44.87], [1.67, 3.64, 44.86], [5.03, 2.17, 44.86], [0.43, 4.69, 44.86], [6.26, 1.13, 44.86], [2.9, 4.69, 44.86], [3.79, 1.13, 44.86], [5.03, 3.23, 43.64], [1.66, 2.59, 43.64], [5.02, 5.52, 42.77], [1.67, 6.16, 42.77], [1.67, 2.17, 41.54], [5.03, 3.64, 41.54], [5.03, 0.72, 41.54], [1.66, 5.1, 41.54], [3.8, 1.77, 41.54], [2.9, 4.05, 41.54], [6.26, 1.77, 41.54], [0.43, 4.05, 41.55], [1.67, 6.16, 40.32], [5.03, 5.52, 40.32], [1.66, 2.59, 39.44], [5.03, 3.23, 39.44], [5.03, 5.1, 38.22], [1.66, 0.71, 38.22], [1.67, 3.65, 38.22], [5.03, 2.17, 38.22], [0.44, 4.69, 38.22], [6.26, 1.12, 38.21], [2.9, 4.7, 38.22], [3.79, 1.12, 38.22], [5.03, 3.23, 36.99], [1.66, 2.59, 36.99], [5.02, 5.52, 36.12], [1.67, 6.16, 36.12], [1.67, 2.18, 34.92], [5.03, 3.63, 34.92], [5.03, 0.72, 34.9], [1.67, 5.1, 34.9], [3.79, 1.76, 34.89], [2.9, 4.06, 34.89], [6.26, 1.76, 34.89], [0.43, 4.06, 34.89], [1.66, 6.16, 33.67], [5.03, 5.51, 33.66], [1.66, 2.62, 32.81], [5.04, 3.2, 32.81], [5.03, 5.1, 31.6], [1.66, 0.71, 31.6], [1.7, 3.64, 31.54], [5.0, 2.18, 31.53], [0.47, 4.72, 31.39], [6.23, 1.1, 31.4], [2.9, 4.73, 31.5], [3.8, 1.09, 31.5], [5.02, 3.3, 30.38], [1.68, 2.52, 30.38], [5.03, 11.19, 49.37], [1.67, 0.48, 49.37], [1.66, 7.98, 48.14], [5.03, 9.55, 48.14], [5.03, 6.53, 48.3], [1.67, 10.99, 48.3], [3.82, 7.65, 48.31], [2.87, 9.88, 48.31], [6.23, 7.65, 48.31], [0.46, 9.88, 48.31], [1.66, 0.24, 46.95], [5.03, 11.43, 46.95], [1.66, 8.43, 46.09], [5.03, 9.1, 46.08], [5.03, 10.98, 44.87], [1.67, 6.55, 44.87], [1.67, 9.5, 44.86], [5.03, 8.03, 44.86], [0.43, 10.54, 44.86], [6.26, 6.99, 44.86], [2.9, 10.54, 44.86], [3.79, 6.99, 44.86], [5.03, 9.09, 43.64], [1.66, 8.45, 43.64], [5.02, 11.38, 42.77], [1.67, 0.3, 42.77], [1.67, 8.03, 41.54], [5.03, 9.5, 41.54], [5.03, 6.58, 41.54], [1.66, 10.96, 41.54], [3.8, 7.62, 41.54], [2.9, 9.91, 41.54], [6.26, 7.62, 41.54], [0.43, 9.91, 41.55], [1.67, 0.3, 40.32], [5.03, 11.37, 40.32], [1.66, 8.45, 39.44], [5.03, 9.09, 39.44], [5.03, 10.96, 38.22], [1.66, 6.57, 38.22], [1.67, 9.5, 38.22], [5.03, 8.03, 38.22], [0.44, 10.55, 38.22], [6.26, 6.98, 38.21], [2.9, 10.55, 38.22], [3.79, 6.98, 38.22], [5.03, 9.09, 36.99], [1.66, 8.45, 36.99], [5.02, 11.38, 36.12], [1.67, 0.3, 36.12], [1.67, 8.05, 34.92], [5.03, 9.49, 34.92], [5.03, 6.57, 34.89], [1.67, 10.96, 34.89], [3.79, 7.61, 34.89], [2.9, 9.92, 34.89], [6.27, 7.61, 34.89], [0.43, 9.92, 34.89], [1.66, 0.31, 33.66], [5.04, 11.37, 33.67], [1.68, 8.49, 32.82], [5.02, 9.04, 32.82], [5.02, 10.89, 31.65], [1.68, 6.65, 31.65], [1.66, 9.46, 31.49], [5.04, 8.08, 31.49], [0.45, 10.56, 31.53], [6.25, 6.97, 31.54], [2.87, 10.56, 31.48], [3.83, 6.97, 31.48], [5.05, 9.26, 30.4], [1.65, 8.27, 30.4]], "relaxed_positions_A": [[0.0, 8.78, 6.63], [5.24, 11.71, 6.77], [1.48, 5.85, 6.77], [3.49, 0.09, 8.74], [3.24, 5.76, 8.74], [1.81, 9.76, 8.96], [1.79, 2.08, 8.76], [4.92, 7.8, 8.96], [4.94, 3.77, 8.75], [0.09, 0.12, 8.93], [6.63, 5.73, 8.93], [5.05, 0.01, 10.87], [1.67, 5.84, 10.87], [3.36, 8.79, 11.75], [3.36, 2.93, 11.75], [1.76, 0.0, 12.64], [4.97, 5.86, 12.64], [6.72, 0.0, 14.58], [0.01, 5.86, 14.58], [5.04, 9.67, 14.67], [5.04, 2.04, 14.67], [1.68, 7.9, 14.67], [1.68, 3.82, 14.67], [3.37, 0.0, 14.76], [3.35, 5.86, 14.76], [1.61, 0.0, 16.7], [5.12, 5.86, 16.7], [0.0, 8.79, 17.59], [0.0, 2.93, 17.59], [5.12, 0.0, 18.48], [1.61, 5.86, 18.48], [3.35, 0.0, 20.42], [3.37, 5.86, 20.42], [1.68, 9.67, 20.51], [1.68, 2.04, 20.51], [5.04, 7.9, 20.51], [5.04, 3.82, 20.51], [0.01, 0.0, 20.6], [6.72, 5.86, 20.6], [4.97, 0.0, 22.54], [1.76, 5.86, 22.54], [3.36, 8.79, 23.43], [3.36, 2.93, 23.43], [1.68, 11.7, 24.35], [5.04, 5.87, 24.35], [6.58, 11.6, 26.22], [0.14, 5.96, 26.22], [4.93, 9.62, 26.44], [4.92, 1.94, 26.25], [1.78, 7.94, 26.44], [1.8, 3.9, 26.25], [3.26, 11.62, 26.48], [3.46, 5.94, 26.48], [1.45, 11.52, 28.39], [5.26, 6.03, 28.39], [6.72, 2.92, 28.7], [5.03, 5.34, 49.39], [1.67, 6.34, 49.39], [1.67, 2.12, 48.15], [5.03, 3.69, 48.15], [5.03, 0.68, 48.32], [1.67, 5.14, 48.32], [3.83, 1.8, 48.33], [2.87, 4.03, 48.33], [6.23, 1.8, 48.33], [0.47, 4.03, 48.33], [1.67, 6.1, 46.96], [5.03, 5.58, 46.96], [1.67, 2.57, 46.1], [5.03, 3.25, 46.1], [5.03, 5.12, 44.89], [1.67, 0.7, 44.88], [1.67, 3.65, 44.88], [5.03, 2.18, 44.88], [0.43, 4.69, 44.88], [6.27, 1.14, 44.88], [2.91, 4.69, 44.88], [3.79, 1.14, 44.88], [5.03, 3.23, 43.66], [1.67, 2.59, 43.66], [5.03, 5.52, 42.78], [1.68, 6.16, 42.78], [1.67, 2.18, 41.56], [5.03, 3.64, 41.56], [5.03, 0.72, 41.56], [1.67, 5.1, 41.56], [3.8, 1.77, 41.56], [2.9, 4.06, 41.56], [6.27, 1.77, 41.56], [0.43, 4.05, 41.56], [1.67, 6.16, 40.33], [5.03, 5.52, 40.33], [1.67, 2.59, 39.46], [5.04, 3.23, 39.46], [5.03, 5.11, 38.23], [1.67, 0.72, 38.23], [1.67, 3.65, 38.23], [5.03, 2.17, 38.23], [0.44, 4.7, 38.23], [6.26, 1.13, 38.23], [2.91, 4.7, 38.23], [3.8, 1.12, 38.24], [5.03, 3.23, 37.01], [1.67, 2.59, 37.01], [5.03, 5.52, 36.13], [1.68, 6.16, 36.13], [1.67, 2.19, 34.91], [5.03, 3.64, 34.91], [5.03, 0.72, 34.92], [1.67, 5.1, 34.91], [3.8, 1.77, 34.91], [2.91, 4.06, 34.91], [6.27, 1.76, 34.91], [0.43, 4.06, 34.91], [1.66, 6.17, 33.69], [5.04, 5.5, 33.68], [1.67, 2.63, 32.83], [5.04, 3.19, 32.82], [5.04, 5.11, 31.59], [1.67, 0.72, 31.59], [1.7, 3.64, 31.55], [5.0, 2.18, 31.55], [0.48, 4.73, 31.42], [6.23, 1.1, 31.42], [2.91, 4.74, 31.52], [3.8, 1.09, 31.51], [5.03, 3.31, 30.4], [1.67, 2.52, 30.4], [5.03, 11.2, 49.39], [1.67, 0.48, 49.39], [1.67, 7.98, 48.15], [5.03, 9.55, 48.15], [5.03, 6.54, 48.32], [1.67, 11.0, 48.32], [3.83, 7.65, 48.33], [2.87, 9.88, 48.33], [6.23, 7.65, 48.33], [0.47, 9.88, 48.33], [1.67, 0.24, 46.96], [5.03, 11.44, 46.96], [1.67, 8.43, 46.1], [5.03, 9.11, 46.1], [5.03, 10.98, 44.89], [1.67, 6.56, 44.88], [1.67, 9.5, 44.88], [5.03, 8.04, 44.88], [0.43, 10.55, 44.88], [6.27, 6.99, 44.88], [2.91, 10.55, 44.88], [3.79, 6.99, 44.88], [5.03, 9.09, 43.66], [1.67, 8.45, 43.66], [5.03, 11.38, 42.78], [1.68, 0.3, 42.78], [1.67, 8.04, 41.56], [5.03, 9.5, 41.56], [5.03, 6.58, 41.56], [1.67, 10.96, 41.56], [3.8, 7.63, 41.56], [2.9, 9.91, 41.56], [6.27, 7.63, 41.56], [0.43, 9.91, 41.56], [1.67, 0.3, 40.33], [5.03, 11.38, 40.33], [1.67, 8.45, 39.46], [5.04, 9.09, 39.46], [5.03, 10.96, 38.23], [1.67, 6.57, 38.23], [1.67, 9.51, 38.23], [5.03, 8.03, 38.23], [0.44, 10.56, 38.23], [6.26, 6.99, 38.23], [2.91, 10.56, 38.23], [3.8, 6.98, 38.24], [5.03, 9.09, 37.01], [1.67, 8.45, 37.01], [5.03, 11.38, 36.13], [1.68, 0.3, 36.13], [1.67, 8.05, 34.91], [5.03, 9.49, 34.91], [5.03, 6.57, 34.9], [1.67, 10.97, 34.9], [3.8, 7.62, 34.91], [2.91, 9.92, 34.91], [6.27, 7.62, 34.91], [0.43, 9.92, 34.91], [1.67, 0.32, 33.68], [5.04, 11.37, 33.69], [1.69, 8.49, 32.84], [5.02, 9.05, 32.84], [5.03, 10.89, 31.65], [1.68, 6.65, 31.65], [1.66, 9.47, 31.51], [5.04, 8.07, 31.51], [0.45, 10.57, 31.58], [6.25, 6.97, 31.58], [2.87, 10.57, 31.52], [3.83, 6.97, 31.52], [5.05, 9.27, 30.43], [1.66, 8.27, 30.43]], "largest_force_eV_per_A": 0.079}, "notes_on_the_results": {"warnings": ["SrGa₂Te₄'s bare levels, and so the dipole, are those of its partly filled plane, and may be far from a real surface's. So may the line-up, where the crystals hardly bond."]}, "run_times": ["structure search with the learned potential PET-MAD and D3 (200 atoms): 573 s on 16 vCPUs (AMD EPYC).", "r²SCAN+rVV10 potentials and edges of a bulk crystal in our DFT code, 2 runs (12 to 14 atoms): 5 to 12 s each on 16 vCPUs (AMD EPYC, Intel Xeon).", "HSE06 band edges of a bulk crystal in our DFT code, 2 runs (12 to 14 atoms): 9 to 17 s each on 16 vCPUs (AMD EPYC).", "r²SCAN+rVV10 relaxation of a slab in our DFT code, 3 runs (56 to 200 atoms): 91 to 987 s each on 16 vCPUs (AMD EPYC).", "r²SCAN+rVV10 single point of a slab in our DFT code, 3 runs (56 to 200 atoms): 37 to 274 s each on 16 vCPUs (AMD EPYC, Intel Xeon)."]}